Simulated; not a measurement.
{"formula": "TiMn2B2", "space_group": "I4/mmm", "property": "orbital make-up of the electronic states", "method": {"name": "r²SCAN, with Löwdin's projections of the states", "program": "our DFT code", "known_error": "In our tests on 61 crystals, our DFT code and VASP agreed within 0.05 eV on a centre and 1 point on a share nine times in ten, but another choice of orbitals often changes a share by 10 to 60% of itself, and typically moves a centre by 0.1 eV, or by 0.3 for an early metal's d and 0.7 for a metal's p."}, "notes": ["Our DFT code projects the states on free atoms' orbitals, made orthogonal by Löwdin's method, and our own script averages over energy, so counts and shares are approximate.", "A shell's centre is the mean energy of the middle 80% of its filled states, over all its element's atoms, and its marks are the means around their 10% and 90% points. Its count includes its share of the bonds, so a formally empty shell has one too.", "Energies are from the Fermi level, and states are counted down to −12 eV, or −17 for Ti 3d and B 2p. A shell may have gaps between its marks, so its centre is a mean and needn't be a level. Weight in a distant band can pull a mark far out, and the centre too.", "Densities of states are of both spins, and are converged to about 5%, except beside narrow peaks and in dips. Those at the Fermi level are averaged over about 0.1 eV, so beside a steep edge they take in its tail.", "The rest of the states lies in shells that aren't named, such as most elements' outer s, or in no orbital, as between the atoms. Most metals' empty p shells aren't projected on, so their neighbours' counts and shares take in part of that weight.", "The remaining notes are on the crystal's structure and ground state.", "r²SCAN can give a metal moments that are too large, or that the real one lacks, and can choose the wrong order."], "structure": {"cell": {"a": 3.354, "c": 8.957}, "sites": [["Ti", "2a", 0, 0, 0], ["Mn", "4d", 0, 0.5, 0.25], ["B", "4e", 0, 0, 0.4035]], "relaxed_in": "r²SCAN", "starting_structure": "a guess, made by putting other elements into a known structure and scaling its cell"}, "values": {"filled_shells": {"Ti 3d": {"electrons_per_atom": 2.8, "centre_eV": -2.67, "lower_mark_eV": -6.4, "upper_mark_eV": -0.6}, "Mn 3d": {"electrons_per_atom": 5.7, "centre_eV": -3.09, "lower_mark_eV": -5.4, "upper_mark_eV": -1.0}, "B 2p": {"electrons_per_atom": 2.8, "centre_eV": -4.15, "lower_mark_eV": -7.3, "upper_mark_eV": -1.5}}, "states_at_the_fermi_level_per_eV_per_atom": 0.6, "mean_states_per_eV_per_atom_in_ranges_from_the_fermi_level": {"−1.5 to 0 eV": 0.43, "−0.3 to 0 eV": 0.36, "0 to 0.3 eV": 0.87, "0 to 1.5 eV": 0.96}, "shares_at_the_fermi_level_percent": {"Mn 3d": 64, "Ti 3d": 26, "B 2p": 7, "the rest": 4}, "states_at_the_fermi_level_per_eV_per_atom_of_its_element": {"Ti 3d": 0.79, "Mn 3d": 0.96, "B 2p": 0.099}}, "ground_state": {"method": "r²SCAN", "program": "our DFT code", "energy_above_hull_meV_per_atom": 213, "magnetic_order": "antiferromagnetic"}, "notes_on_the_results": {"notes": ["Within 1.5 eV of the Fermi level the density of states, per eV and atom and averaged over about 0.1 eV, is highest (1.33) at +0.45 eV. It stays above half of that from +0.03 to +0.72 eV. Within 1.5 eV of the Fermi level it is lowest (0.24) at −0.40 eV."]}, "run_times": {"this_property": ["Our DFT code, r²SCAN single point with density of states (5 atoms, 11×11×11 k-mesh, 21×21×21 k-mesh for the density of states, spin-polarised): 29 s on 16 vCPUs (AMD EPYC)."]}}